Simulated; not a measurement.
{"material": "amorphous Si₄₆Al₃₇Y₁₇ oxynitride with 7% N", "family": "silicate, aluminate and oxynitride glasses", "design": {"Al": 37, "Mg": 0, "Sr": 0, "La": 0, "Y": 17, "Sc": 0, "Ta": 0, "Ti": 0, "nitrogen": 7}, "nominal_atomic_percent": {"Si": 17.22, "Al": 13.85, "Y": 6.36, "O": 58.19, "N": 4.38}, "method": "One small cell of this glass, which a learned potential quenched from the melt. r²SCAN in the DFT code relaxed the atoms without spin, in a cell whose volume the potential had set, and HSE06 was run on the result. A gap lies between a cell's highest filled and lowest empty levels at Γ, so tail and defect states count. The formation energy is from the elements' crystals and O₂ and N₂ molecules, with no correction. The quench is many orders of magnitude faster than any real melt's, and the glass has no hydrogen or pores, so a deposited film may be denser or lighter. This composition may crystallise, unmix or lose nitrogen when it is really melted.", "check_against_measurements": "None of these values has been checked against measurements.", "atoms_in_the_cell": {"Al": 11, "N": 4, "O": 46, "Si": 14, "Y": 5}, "shows_crystalline_order": false, "formation_energy_ev_per_atom": -2.961, "r2scan_gap_ev": 3.315, "hse06_gap_ev": 4.233, "relaxation": {"converged": true, "steps": 8, "energy_change_ev": -0.133, "largest_force_left_ev_per_angstrom": 0.044}, "structure_from_the_learned_potential": {"cubic_cell_side_angstrom": 10.161, "positions_angstrom": {"Al": [[4.846, 1.016, 4.967], [5.609, 3.096, 0.391], [5.999, 0.237, 2.369], [0.514, 5.81, 0.565], [8.008, 4.82, 9.397], [3.456, 9.887, 7.093], [6.612, 7.081, 3.003], [0.68, 4.813, 6.137], [4.493, 7.024, 8.284], [8.873, 3.195, 1.116], [7.973, 9.983, 7.731]], "N": [[8.868, 8.371, 7.78], [4.22, 4.206, 0.763], [0.637, 5.931, 2.359], [5.827, 8.551, 2.136]], "O": [[3.28, 4.832, 3.302], [8.267, 6.525, 3.235], [2.029, 5.585, 9.938], [8.405, 9.261, 10.14], [7.903, 2.387, 5.723], [6.497, 7.616, 4.694], [8.863, 1.415, 7.923], [7.629, 0.738, 1.931], [8.971, 3.88, 2.69], [7.709, 6.521, 9.544], [3.827, 7.049, 4.821], [0.633, 6.414, 6.807], [5.365, 2.558, 8.843], [1.315, 9.931, 9.644], [0.011, 7.284, 9.862], [4.089, 5.275, 8.382], [7.882, 9.858, 5.957], [2.304, 4.16, 5.658], [4.594, 9.384, 5.643], [3.806, 0.363, 9.11], [6.485, 0.888, 4.162], [4.481, 2.964, 4.835], [2.552, 1.285, 1.222], [3.316, 9.031, 1.098], [2.61, 3.221, 8.759], [0.028, 3.35, 6.954], [1.72, 0.114, 7.088], [9.595, 4.455, 0.008], [5.566, 7.164, 6.939], [7.81, 4.012, 7.855], [9.766, 5.263, 4.814], [9.536, 1.638, 0.528], [0.157, 8.393, 4.463], [4.981, 7.493, 9.859], [5.471, 1.261, 0.74], [9.394, 0.792, 4.201], [6.391, 0.09, 8.447], [1.793, 10.048, 3.454], [4.202, 1.304, 6.64], [7.256, 3.651, 0.419], [9.906, 9.566, 2.053], [2.229, 2.429, 3.573], [3.275, 8.221, 7.794], [3.656, 6.782, 1.865], [5.799, 5.574, 2.575], [4.271, 0.75, 3.225]], "Si": [[3.169, 4.546, 9.587], [2.718, 1.076, 2.829], [0.174, 9.762, 3.599], [8.623, 2.85, 7.107], [8.875, 0.217, 1.089], [7.938, 0.945, 4.943], [8.687, 7.803, 9.368], [5.356, 0.967, 9.246], [4.59, 7.988, 1.152], [4.311, 5.274, 2.085], [5.078, 7.785, 5.52], [2.71, 0.02, 0.192], [3.068, 3.596, 4.317], [9.447, 5.362, 3.186]], "Y": [[2.078, 7.092, 3.57], [8.695, 7.452, 5.635], [4.193, 3.42, 7.088], [0.942, 1.664, 8.445], [1.079, 8.16, 8.001]]}}, "structure_relaxed_by_dft": {"cubic_cell_side_angstrom": 10.161, "positions_angstrom": {"Al": [[4.832, 0.998, 4.996], [5.629, 3.098, 0.368], [5.993, 0.226, 2.383], [0.541, 5.809, 0.579], [8.035, 4.833, 9.398], [3.458, 9.86, 7.086], [6.633, 7.088, 2.993], [0.682, 4.809, 6.11], [4.499, 7.033, 8.27], [8.882, 3.196, 1.12], [7.965, 9.981, 7.726]], "N": [[8.882, 8.397, 7.807], [4.234, 4.201, 0.739], [0.652, 5.955, 2.374], [5.8, 8.55, 2.134]], "O": [[3.349, 4.806, 3.288], [8.293, 6.56, 3.23], [2.037, 5.586, 9.901], [8.391, 9.23, 0.048], [7.874, 2.419, 5.724], [6.498, 7.614, 4.686], [8.855, 1.434, 7.916], [7.635, 0.7, 1.988], [8.96, 3.909, 2.678], [7.719, 6.526, 9.554], [3.781, 7.126, 4.764], [0.568, 6.38, 6.84], [5.395, 2.528, 8.833], [1.324, 9.949, 9.623], [0.015, 7.279, 9.876], [4.096, 5.272, 8.373], [7.811, 9.896, 5.972], [2.326, 4.177, 5.645], [4.617, 9.383, 5.665], [3.815, 0.347, 9.158], [6.455, 0.909, 4.166], [4.475, 2.941, 4.849], [2.536, 1.254, 1.258], [3.268, 8.988, 1.116], [2.628, 3.209, 8.723], [0.03, 3.342, 6.922], [1.722, 0.095, 7.056], [9.612, 4.46, 0.015], [5.524, 7.11, 6.889], [7.834, 4.057, 7.831], [9.732, 5.27, 4.818], [9.506, 1.621, 0.551], [0.15, 8.402, 4.477], [4.996, 7.521, 9.837], [5.492, 1.278, 0.765], [9.353, 0.804, 4.217], [6.39, 0.058, 8.495], [1.769, 10.073, 3.53], [4.183, 1.3, 6.669], [7.27, 3.658, 0.399], [9.928, 9.572, 2.083], [2.219, 2.453, 3.572], [3.27, 8.217, 7.802], [3.671, 6.739, 1.801], [5.836, 5.577, 2.535], [4.233, 0.728, 3.258]], "Si": [[3.173, 4.538, 9.566], [2.694, 1.084, 2.861], [0.141, 9.781, 3.638], [8.627, 2.863, 7.099], [8.87, 0.201, 1.121], [7.902, 0.969, 4.954], [8.694, 7.813, 9.39], [5.358, 0.946, 9.282], [4.587, 7.98, 1.134], [4.349, 5.258, 2.071], [5.068, 7.775, 5.48], [2.698, 0.013, 0.209], [3.087, 3.603, 4.313], [9.451, 5.377, 3.183]], "Y": [[2.1, 7.254, 3.423], [8.732, 7.354, 5.641], [4.241, 3.425, 7.076], [0.955, 1.629, 8.36], [1.087, 8.116, 8.03]]}}, "run_times": ["a learned potential's quench at 7 K/ps in LAMMPS, 4 melts to a run, 4 runs (398 to 403 atoms): 4,753 to 4,871 s each on 4 vCPUs (AMD EPYC).", "a learned potential's quench of 6 small cells in LAMMPS (80 atoms): 260 s on 4 vCPUs (AMD EPYC).", "r²SCAN relaxation, 6 runs (78 to 83 atoms): 19 to 54 s each on 16 vCPUs (AMD EPYC).", "r²SCAN single point, 6 runs (78 to 83 atoms): 6 to 11 s each on 16 vCPUs (AMD EPYC).", "HSE06 single point, 6 runs (78 to 83 atoms): 14 to 37 s each on 16 vCPUs (AMD EPYC, Intel Xeon)."]}